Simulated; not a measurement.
{"formula": "Fr3H2Cl", "space_group": "P-3m1", "property": "Bader charges", "method": {"name": "r²SCAN+rVV10, with Bader's analysis of the density", "program": "our DFT code", "known_error": "In our tests on over 100 crystals, our DFT code's and VASP's mean charges of an element differed by 0.01 e in the median, and by about 0.3 e at most, in perchlorates, where our DFT code's match a calculation with all the electrons."}, "notes": ["A Bader charge is not an oxidation state: in a salt it's usually smaller, and in an alloy it also counts how the atoms share the space.", "Our own script averages the atoms' charges, and gives any maximum of the density on a bond between two like atoms of a non-metal or metalloid to those atoms.", "The values leave out spin–orbit coupling.", "The remaining notes are on the crystal's structure and ground state.", "Nearly all the compounds of Fr from which the hull is built are copies of like elements' compounds, so a missing competing phase is likelier than usual.", "The gap in r²SCAN+rVV10 is typically 20 to 30% too narrow, by our tests."], "values": {"mean_charges_e": {"Fr": 0.79, "H": -0.76, "Cl": -0.86}, "mean_basin_volumes_Å3": {"Fr": 46.4, "H": 20.0, "Cl": 38.3}}, "structure": {"cell": {"a": 4.671, "c": 11.607}, "sites": [["Fr", "1a", 0, 0, 0], ["Fr", "2d", "1/3", "2/3", 0.3086], ["H", "2d", "1/3", "2/3", 0.8454], ["Cl", "1b", 0, 0, 0.5]], "relaxed_in": "r²SCAN+rVV10", "starting_structure": "a guess, made by putting other elements into another crystal's structure, with its cell estimated from like compounds, by learned potentials and a fit to DFT's volumes"}, "ground_state": {"method": "r²SCAN+rVV10", "program": "our DFT code", "energy_above_hull_meV_per_atom": 22, "magnetic_order": "none"}, "run_times": {"this_property": ["Our DFT code, r²SCAN+rVV10 single point with Bader charges (6 atoms, 243 k-points): 40 s on 4 vCPUs (Intel Xeon)."]}}